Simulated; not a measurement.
{"film": "amorphous In–Zn oxide (In:Zn = 1:3)", "defect": "an added O₂ molecule", "series": "O₂ molecules in amorphous In–Zn oxide (In:Zn = 1:3), from site to site", "method": "Plane-wave PAW DFT in our DFT code, at the one k-point (¼, ¼, ¼) and at the film's own fixed lattice. r²SCAN found the structures, with the middle of a smooth cutoff at 330 eV in the searches and then at 540 eV. HSE06, DD-PBE0 and HISS are single points at those structures, at 510 eV. DD-PBE0 has 1/ε∞ = 0.252 of exact exchange, by the film's calculated ε∞, and HISS is a double range-separated hybrid. An even number of electrons was relaxed without spin, and then tested for a lower magnetic state in r²SCAN, but not in the hybrids. \"HSE06, relaxed\" is no single point, but has each structure converged again in HSE06. At each charge DFT relaxed starting structures about the site. Where a first round of those gave a form of the wanted sort, with an even number of electrons, a learned potential proposed more. The lowest form of that sort was taken, which needn't be the lowest in the cell. Where hops were searched, it then settled, step by step, into any lower minimum that it reaches with its charge kept, either over less than 0.2 eV or, if that minimum is no hop away, by a way no higher than its lowest hop. The film wasn't annealed about it. The two added O stay bonded: as a molecule at 0, a superoxide at −1 and a peroxide at −2. Unlike other even forms, the molecule was relaxed with spin, as a triplet, and has to keep at least 1.4 of its spin of 2 on its own atoms. Two separate added O may lie lower, and so may the charge −4, as two oxide ions. The first starts lay within about 3.5 Å of the chosen O, and were followed wherever they relaxed to. No dispersion correction was added, which would lower a molecule's energy in the film. Its turning and rattling are treated as harmonic vibrations, which is crude in a wide void. A hop moves the defect by over 1.5 Å, or changes which anions are bonded to each other. It keeps its charge all the way, and in r²SCAN has a barrier back of at least 0.15 eV. Ways on which the charge leaves for a band weren't aimed at, and don't count. A hop may only cross the void that it's in, and leaving that can take several times as much, so the lowest doesn't show how mobile it is. It starts beside its cell's widest void, so the barriers to leaving that are probably higher than those between narrower places. Only the triplet's moves to other voids were aimed at, and at most sites only to those in which the molecule has at least 1.6 of its spin. That shuts out narrow voids, and any where it shares its spin with the film's O. A way counts if it keeps 1.4 at every minimum, though it may have less at a saddle. Splitting, or bonding to the film's O as a singlet, may be easier. A hop's barrier is r²SCAN's highest saddle over the start, with no zero-point energy or correction for images. Where it has several, those within 0.1 eV of that one were tested too, and some lower ones, as where its prefactor is large. Its rate adds the waiting time over any of them that lengthens the wait by a quarter or more in some method. An untested one may still be the slowest. A rate is along that one way, and counts no time in any minimum but the start. A hop's end may fall further. A single hop may be undone, so these aren't the activation energies of diffusion. Climbing-image nudged elastic bands (NEBs) ran towards the likeliest neighbouring minima. A saddle was sought at each hump, and any that converged was relaxed down both sides, until saddles, or NEBs with no hump, joined the two ends, or a few rounds had run. The lowest hops found are given, with each sort of end in turn. Rates are from harmonic transition-state theory with quantum modes and no thermal expansion, times Skodje and Truhlar's tunnelling factor for a parabolic barrier. A prefactor is one saddle's rate divided by exp(−barrier/kT), so it includes the zero-point energy, which the barrier leaves out. Every method's rate has r²SCAN's prefactor, in which any other mode within 15 cm⁻¹ of zero counts as 15. The modes are the whole cell's, at the lower cutoff. Structures and charges are r²SCAN's. A way that was still unjoined after a few rounds of NEBs was dropped, unless those put it under every joined hop, in which case more were run. In, Ga and Zn count as bonded to O, F or N within 2.65, 2.35 and 2.5 Å, and to Cl within 0.35 more. Two anions are bonded within 2.1 Å, or 2.3 with Cl. A metal's count of O leaves out an added O₂. Its bond to O is broken or made if it passes that length by 0.15 Å on both sides.", "film's_making": "The film is modelled by 7 cubic, periodic and stoichiometric cells of 153 atoms, with no surface and no hydrogen of their own. A learned potential cooled each from a melt, at 30 K/ps from 1,900 to 700 K, at no pressure. Most compositions were cooled more slowly, but those like this one then tend to crystallise. 3 more of this film's cells were dropped for beginning to crystallise. r²SCAN relaxed the cells to zero pressure, though a cube keeps a shear stress of about 1 GPa, and aged them: it put a vacancy (neutral, and +2) or a proton at each O, or a hydride beside each metal atom, relaxed, undid that and relaxed again, and kept any form that was over 0.04 eV lower with no O–O or metal–metal bond. A wider search can still find lower ones. A sputtered or ALD film isn't made so, and its structure may differ.", "known_errors": "At 14 sites of seven such defects in two compositions, r²SCAN's search was repeated with about twice the starts and paths. Two, of F and Cl in an O's place, found lower starts and hadn't ended. Of the others' 14 lowest barriers, eight stayed within 0.05 eV, and six fell, by 3 to 23%, so a lower hop is often missed. Converged again in cells four times as large, in r²SCAN at the lower cutoff, 13 barriers moved by 0.06 eV (root mean square; 4% of their mean), and one of them by about 20%. Another, which moves 26 atoms, didn't converge there. At the same structures, 94 r²SCAN barriers, none of them O₂'s, differed in VASP by 0.05 eV (root mean square; 4% of their mean), and the oxide ion's by 9%. Against the RPA at the same structures, 131 barriers of F, Cl, N₂ and the oxide ion differed by 8% in r²SCAN, 4% in HSE06, 5% in DD-PBE0 and 14% in HISS (root mean squares, over their mean of 1.3 eV). These defects' prefactors weren't tested, and nor was the harmonic approximation.", "lab_check": "We know of no measured barrier or rate that is surely this defect's, so these values are unchecked.", "cell": {"atoms": "In18 Zn54 O81", "side_Å": 12.36, "film's_density_g/cm³": 6.03}, "site": "cell 4, site 146, an O that was chosen beside its cell's widest void", "charges": [{"charge": "0", "start": {"it_is": "a triplet O₂ molecule", "bonds": ["O–O at 1.232 Å"], "its_anions": [{"atom": "O", "its_metals_(and_how_many_O_each_has)": "Zn at 2.23 Å (4 O)", "Bader_charge_e": -0.12, "spin": 0.83}, {"atom": "O", "its_metals_(and_how_many_O_each_has)": "In at 2.48 Å (5 O)", "Bader_charge_e": -0.17, "spin": 0.77}]}, "other_charges'_lowest_forms,_with_electrons_at_the_conduction_edge": {"−1": {"away_Å": 1.7, "over_this_start,_with_that_move_but_no_barrier_eV": {"r²SCAN": -0.86, "HSE06": -1.2, "DD-PBE0": -1.52, "HISS": -1.71, "HSE06, relaxed": -1.15}}, "−2": {"away_Å": 2.2, "over_this_start,_with_that_move_but_no_barrier_eV": {"r²SCAN": -0.77, "HSE06": -1.36, "DD-PBE0": -1.99, "HISS": -2.32, "HSE06, relaxed": -1.34}}}, "search": "12 relaxations at neighbouring places, 5 NEBs and 2 saddles, some of which may be the same", "hops": [{"hop": "O₂ moves to another place", "its_move_Å": 4.18, "saddles_on_the_way": 1, "film's_change": {"furthest_move": "O by 4.43 Å", "move_over_0.5_Å": "4 O and 2 Zn", "bonds_broken": "2 Zn–O", "bonds_made": "4 Zn–O"}, "saddle": {"its_unstable_mode_moves_most": "O", "bonds": ["O–O at 1.226 Å"], "its_anions": [{"atom": "O", "its_metals_(and_how_many_O_each_has)": "Zn at 2.49 Å (4 O)", "Bader_charge_e": -0.07, "spin": 0.93}, {"atom": "O", "its_metals_(and_how_many_O_each_has)": "Zn at 2.30 Å (4 O)", "Bader_charge_e": -0.13, "spin": 0.81}], "moving_O's_metals": "Zn at 2.30 Å (4 O)", "atoms_within_3.5_Å_of_the_moving_O_xyz": "O 0.00 0.00 0.00; O 0.41 0.42 1.08; Zn 1.52 -1.69 0.37; O -1.94 0.69 1.55; O 1.09 -1.65 -1.70; O 0.89 2.63 0.02; O 0.41 -2.16 1.82; In -1.15 2.54 0.68; O 2.87 -0.11 0.29; Zn -2.74 -0.87 0.58; Zn 2.68 1.79 -0.06; O -1.68 2.46 -1.39; Zn 0.09 -0.99 -3.31", "imaginary_wavenumber_cm⁻¹": 81}, "end": {"it_is": "a triplet O₂ molecule", "bonds": ["O–O at 1.220 Å"], "its_anions": [{"atom": "O", "its_metals_(and_how_many_O_each_has)": "Zn at 2.35 Å (4 O)", "Bader_charge_e": -0.08, "spin": 0.87}, {"atom": "O", "its_metals_(and_how_many_O_each_has)": "Zn at 2.37 Å (4 O)", "Bader_charge_e": -0.13, "spin": 0.83}]}, "end_over_the_start_eV": {"r²SCAN": 0.33, "HSE06": 0.21, "DD-PBE0": 0.21, "HISS": 0.13, "HSE06, relaxed": 0.25}, "barrier_eV": {"r²SCAN": 0.89, "HSE06": 0.74, "DD-PBE0": 0.74, "HISS": 0.67, "HSE06, relaxed": 0.78}, "barrier's_range_across_methods": {"eV": 0.23, "percent_of_their_mean": 30}, "zero-point_change_eV": 0.04, "rates": {"100 °C": {"prefactor_THz": 0.25, "log10_of_the_rate_per_second": {"r²SCAN": -0.7, "HSE06": 1.4, "DD-PBE0": 1.5, "HISS": 2.4, "HSE06, relaxed": 0.8}, "range_in_decades": 3.1}, "250 °C": {"prefactor_THz": 0.3, "log10_of_the_rate_per_second": {"r²SCAN": 2.9, "HSE06": 4.4, "DD-PBE0": 4.4, "HISS": 5.1, "HSE06, relaxed": 3.9}, "range_in_decades": 2.2}, "400 °C": {"prefactor_THz": 0.33, "log10_of_the_rate_per_second": {"r²SCAN": 4.8, "HSE06": 6.0, "DD-PBE0": 6.0, "HISS": 6.5, "HSE06, relaxed": 5.7}, "range_in_decades": 1.7}}}], "notes": ["In r²SCAN, HSE06, DD-PBE0, HISS and relaxed HSE06, another charge's lowest form lies under the top of every hop that was found, so it may sooner change its charge in a film that has free electrons. Doing so in place may take more."]}], "note_on_the_runs": "A run of rough relaxations has up to four, with the time of all and the steps of the longest.", "run_times": ["rough r²SCAN relaxations of a search, in our DFT code, 3 runs (155 atoms): 667 to 807 s each on 8 vCPUs (AMD EPYC, Intel Xeon).", "rough r²SCAN bands, with their saddles and descents, in our DFT code, 5 runs (155 atoms): 707 to 2,304 s each on 8 vCPUs (AMD EPYC, Intel Xeon).", "r²SCAN saddle search and single point, in our DFT code (155 atoms): 751 s on 16 vCPUs (AMD EPYC).", "single points in HSE06, DD-PBE0, HISS, with the search for lower states, in our DFT code, 2 runs (155 atoms): 205 to 208 s each on one H100.", "HSE06 saddle search and single point, in our DFT code (155 atoms): 77 s on one H100.", "r²SCAN relaxation and single point, in our DFT code (155 atoms): 769 s on 16 vCPUs (AMD EPYC).", "HSE06 relaxation and single point, in our DFT code (155 atoms): 49 s on one H100.", "the whole cell's rough r²SCAN force constants, by finite differences, in our DFT code, 2 runs (155 atoms): 243 to 246 s each on one H100."]}